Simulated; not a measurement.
{"material": "I-42d CuInS₂(110) on Amm2 BaTiO₃(010)", "family": "junctions of semiconductors and insulators", "design": {"substrate": "BaTiO3 Amm2", "film": "CuInS2", "fit": 1}, "method": "One abrupt interface between two stoichiometric slabs in vacuum, at 0 K, with the film strained to the substrate. Indices are on the axes of each space group's standard setting. Each crystal was relaxed beforehand in r²SCAN+rVV10 in VASP. The learned potential PET-MAD ranked its faces and endings, and with D3 chose the arrangement, and but for magnetic metals and some other magnets set the film's thinning and inner displacements and each slab's far face, which DFT holds as they are. r²SCAN+rVV10 in our DFT code (PAW, 480 eV, dipole correction) relaxed up to 6 Å on each side of the interface, and the same atoms of each slab alone, for up to three pairs of endings. The values are those of the pair with the highest work of separation less the cost of its two cuts, which is the potential's less what the bare slabs gain in DFT. Band edges are those of the unstrained bulk crystals in HSE06, plus any spin–orbit shift from r²SCAN in VASP, lined up by the atoms' potentials in each slab's middle, and followed to the interface along any field there.", "check_against_measurements": {"summary": "The valence offsets were compared with published measurements on 103 pairs, whatever face was measured, and the conduction offsets on 40, many of them derived from measured gaps. They were 0.91 and 0.93 eV off (root mean square). Half of the valence offsets were within 0.38 eV, but 19 missed by over 1 eV, and the worst by 3.9 eV. Sorted afterwards, those with a face that is said to be made neutral by a partly filled plane, or with a warning of a field, did no better than predicting no change, and those with a gap of over 6 eV were about 1.2 eV off. The work and the dipole are unchecked. About a fifth of the library was added after this comparison: most of its magnets, ordered alloys and semimetals, every crystal of over 24 atoms, and those with Pr, Nd or a noble gas.", "properties": {"valence offset": {"bar": "missed, with a mean error in a change of 0.92 eV, against a bar of 0.35 and 1.76 for predicting no change", "least_change_taken_as_resolved": "0.95 eV"}, "conduction offset": {"bar": "missed, with a mean error in a change of 0.70 eV, against a bar of 0.35 and 1.42 for predicting no change", "least_change_taken_as_resolved": "0.95 eV"}}}, "known_limit": "Our DFT code often warns that a k-mesh, which is shifted off Γ, lacks the crystal's symmetry. For 107 bulk crystals with that warning, the HSE06 gaps were within 0.1 eV of VASP's. Its effect on the slabs is untested.", "warnings": ["Nothing tests how far the two crystals would react in time, or whether this interface could be grown. Other faces, endings or oxygen contents can give very different values."], "caution": "Some of these results are doubtful; see the notes after them.", "substrate": {"formula": "BaTiO3", "space_group": "Amm2", "lattice_lengths_A": [3.972, 5.668, 5.683], "face": "(010)", "cells_in_the_ending": 1, "outer_planes_before_relaxing": "O, BaTiO at 1.4 Å, O₂ at 2.8 Å (the cut goes through a plane of O₂, and leaves it partly filled, with O)", "on_the_relaxed_bare_face": "each element's outermost atom lies at a depth of 0.0 Å for O, 1.1 Å for Ba and 1.2 Å for Ti", "hse06_gap_eV": 3.52, "r2scan_rvv10_gap_without_spin_orbit_coupling_eV": 2.44, "spin_orbit_coupling_included": true, "bare_ionisation_energy_eV": 6.99, "bare_electron_affinity_eV": 3.47}, "film": {"formula": "CuInS2", "space_group": "I-42d", "lattice_lengths_A": [5.497, 5.497, 11.102], "face": "(110)", "cells_in_the_ending": 1, "outer_planes_before_relaxing": "CuInS₂, CuInS₂ at 2.1 Å", "on_the_relaxed_bare_face": "each element's outermost atom lies at a depth of 0.0 Å for S, 0.7 Å for In and 0.7 Å for Cu", "note": "The lattice lengths are the unstrained crystal's, and the bare levels the strained film's.", "hse06_gap_eV": 1.19, "r2scan_rvv10_gap_without_spin_orbit_coupling_eV": 0.36, "spin_orbit_coupling_included": true, "bare_ionisation_energy_eV": 5.83, "bare_electron_affinity_eV": 4.65}, "fit": "1 cell of CuInS₂(110) on 2 of BaTiO₃(010), with [1-11] along [10-1], in 45.1 Å² and 118 atoms; the film is strained by +2.4% and +2.2% in the plane and −2.1% along its normal", "values": {"valence_offset_eV": 2.37, "conduction_offset_eV": 0.04, "work_of_separation_J_per_m2": 1.23, "shortest_distance_across_A": 2.27, "interface_dipole_eV": 1.22, "alignment": "between types I and II, as the two conduction edges are nearly level"}, "standard_errors": {}, "definitions": {"valence_offset_eV": "The film's valence edge less the substrate's.", "conduction_offset_eV": "The film's conduction edge less the substrate's.", "work_of_separation_J_per_m2": "The energy to part the interface into two relaxed slabs, with the film still strained.", "shortest_distance_across_A": "The shortest distance between an atom of the substrate and one of the film.", "interface_dipole_eV": "How far joining raises the film's levels against the substrate's, from where a common vacuum level puts them."}, "search": ["the learned potential PET-MAD, with D3's dispersion, relaxed 32 placings, and has a work of separation of 1.26 J/m² for this one", "BaTiO₃ ends, before relaxing and in one cell of its face, in O, BaTiO at 1.4 Å, O₂ at 2.8 Å (the cut goes through a plane of O₂, and leaves it partly filled, with O)", "CuInS₂ ends, before relaxing and in one cell of its face, in CuInS₂, CuInS₂ at 2.1 Å"], "other_endings": [], "bonding": "shortest distance across 2.27 Å (In–O, the film's atom first); contacts within 1.17 times their covalent radii and 0.7 Å of both atoms' shortest: In–O 6.6 per nm² at 2.27–2.41 Å, S–Ti 4.4 per nm² at 2.87–2.91 Å, S–Ba 8.9 per nm² at 3.17–3.30 Å", "structure": {"cell_A": [[3.972, 5.683, 0.0], [-3.972, 5.683, 0.0], [0.0, 0.0, 56.0]], "symbols": "O Ba Ti O O O Ba Ti O O O Ba Ti O O O Ba Ti O O O Ba Ti O O O Ba Ti O O O Ba Ti O O O Ba Ti O O O Ba Ti O O O Ba Ti O O O Ba Ti O O O Ba Ti O O O Ba Ti O O O Ba Ti O O S Cu In S S Cu In S S Cu In S S Cu In S S Cu In S S Cu In S S Cu In S S Cu In S S Cu In S S Cu In S S Cu In S S Cu In S", "substrate_atoms": 70, "positions_from_the_learned_potential_A": [[-1.99, 7.1, 7.21], [0.0, 0.01, 8.27], [-1.98, 8.31, 8.45], [-0.0, 3.01, 8.36], [-1.99, 7.2, 9.87], [1.98, 4.43, 9.75], [0.0, 2.85, 11.25], [1.99, 5.6, 11.2], [-0.0, 0.06, 11.2], [1.99, 4.35, 12.61], [-1.99, 7.2, 12.66], [-0.0, 0.01, 14.05], [-1.99, 8.47, 14.05], [-0.0, 2.92, 14.05], [-1.99, 7.2, 15.45], [1.99, 4.35, 15.49], [-0.0, 2.85, 16.89], [1.99, 5.62, 16.89], [-0.0, 0.08, 16.89], [1.99, 4.35, 18.28], [-1.99, 7.2, 18.33], [-0.0, 0.01, 19.72], [-1.99, 8.47, 19.72], [-0.0, 2.92, 19.72], [-1.98, 7.21, 21.11], [1.99, 4.36, 21.21], [-0.01, 2.87, 22.53], [1.91, 5.63, 22.59], [0.04, 0.08, 22.58], [2.0, 4.42, 24.04], [-1.99, 7.22, 23.94], [0.01, 11.3, 25.45], [-1.97, 8.43, 25.27], [0.0, 3.16, 25.38], [-2.28, 7.3, 26.63], [1.98, 7.1, 7.21], [0.0, 5.69, 8.27], [2.0, 8.31, 8.45], [-0.0, 8.7, 8.36], [1.99, 7.2, 9.87], [-1.99, 4.43, 9.75], [0.0, 8.54, 11.25], [-1.98, 5.6, 11.2], [-0.0, 5.75, 11.2], [-1.99, 4.35, 12.61], [1.99, 7.2, 12.66], [-0.0, 5.69, 14.05], [1.99, 8.47, 14.05], [-0.0, 8.6, 14.05], [1.99, 7.2, 15.45], [-1.99, 4.35, 15.49], [-0.0, 8.53, 16.89], [-1.99, 5.62, 16.89], [-0.0, 5.76, 16.89], [-1.99, 4.35, 18.28], [1.99, 7.2, 18.33], [-0.0, 5.69, 19.72], [1.99, 8.47, 19.72], [-0.0, 8.6, 19.72], [1.99, 7.21, 21.12], [-1.97, 4.36, 21.2], [-0.0, 8.54, 22.51], [-2.05, 5.62, 22.58], [0.04, 5.78, 22.6], [-1.98, 4.42, 24.02], [2.02, 7.23, 23.95], [-0.0, 5.81, 25.71], [1.99, 8.43, 25.31], [0.01, 8.57, 25.38], [2.26, 7.24, 26.64], [0.04, 7.14, 48.68], [1.97, 6.12, 48.05], [-2.15, 6.21, 48.07], [-0.21, 1.53, 48.79], [1.83, 4.24, 46.82], [-0.01, 2.74, 46.87], [0.02, 8.66, 46.73], [-1.83, 4.25, 46.61], [0.06, 1.46, 44.93], [-2.01, 5.79, 44.87], [1.93, 5.77, 44.84], [-0.14, 7.16, 44.71], [-2.13, 4.32, 43.04], [-0.04, 8.63, 42.93], [-0.04, 2.95, 42.93], [2.06, 4.32, 42.82], [0.07, 7.16, 41.13], [1.95, 5.79, 41.03], [-2.02, 5.79, 41.03], [-0.15, 1.48, 40.92], [1.84, 4.32, 39.23], [-0.04, 2.94, 39.12], [-0.04, 8.63, 39.12], [-1.91, 4.32, 39.02], [0.07, 1.48, 37.33], [-2.02, 5.79, 37.22], [1.95, 5.79, 37.22], [-0.15, 7.16, 37.11], [-2.13, 4.32, 35.42], [-0.04, 8.63, 35.32], [-0.04, 2.95, 35.32], [2.06, 4.32, 35.21], [0.07, 7.16, 33.52], [1.95, 5.79, 33.41], [-2.02, 5.79, 33.41], [-0.15, 1.48, 33.31], [1.84, 4.32, 31.64], [-0.03, 2.97, 31.52], [-0.04, 8.65, 31.5], [-1.89, 4.31, 31.42], [0.13, 1.41, 29.82], [-2.0, 5.72, 29.56], [1.97, 5.86, 29.66], [-0.15, 7.15, 29.5], [-1.94, 4.33, 27.75], [0.1, 9.0, 28.22], [-0.0, 2.66, 27.69], [2.06, 4.27, 27.78]], "relaxed_positions_A": [[-1.99, 7.1, 7.21], [0.0, 0.01, 8.27], [-1.98, 8.31, 8.45], [-0.0, 3.01, 8.36], [-1.99, 7.2, 9.87], [1.98, 4.43, 9.75], [0.0, 2.85, 11.25], [1.99, 5.6, 11.2], [-0.0, 0.06, 11.2], [1.99, 4.35, 12.61], [-1.99, 7.2, 12.66], [0.0, 0.01, 14.05], [-1.99, 8.47, 14.05], [0.0, 2.92, 14.05], [-1.99, 7.2, 15.45], [1.99, 4.35, 15.49], [0.0, 2.85, 16.89], [1.99, 5.62, 16.89], [0.0, 0.08, 16.89], [1.99, 4.35, 18.28], [-1.99, 7.2, 18.33], [0.0, 0.01, 19.72], [-1.99, 8.47, 19.72], [0.0, 2.92, 19.72], [-1.98, 7.21, 21.1], [1.99, 4.36, 21.2], [-0.01, 2.88, 22.53], [1.92, 5.63, 22.59], [0.03, 0.08, 22.57], [1.99, 4.42, 24.02], [-2.0, 7.21, 23.92], [0.01, 11.29, 25.45], [-1.98, 8.43, 25.27], [-0.0, 3.14, 25.35], [-2.3, 7.29, 26.61], [1.98, 7.1, 7.21], [0.0, 5.69, 8.27], [2.0, 8.31, 8.45], [-0.0, 8.7, 8.36], [1.99, 7.2, 9.87], [-1.99, 4.43, 9.75], [0.0, 8.54, 11.25], [-1.98, 5.6, 11.2], [-0.0, 5.75, 11.2], [-1.99, 4.35, 12.61], [1.99, 7.2, 12.66], [0.0, 5.69, 14.05], [1.99, 8.47, 14.05], [0.0, 8.6, 14.05], [1.99, 7.2, 15.45], [-1.99, 4.35, 15.49], [0.0, 8.53, 16.89], [-1.99, 5.62, 16.89], [0.0, 5.76, 16.89], [-1.99, 4.35, 18.28], [1.99, 7.2, 18.33], [0.0, 5.69, 19.72], [1.99, 8.47, 19.72], [0.0, 8.6, 19.72], [1.99, 7.21, 21.1], [-1.97, 4.36, 21.18], [-0.0, 8.54, 22.52], [-2.04, 5.62, 22.58], [0.03, 5.78, 22.58], [-1.98, 4.42, 24.0], [2.02, 7.22, 23.93], [-0.01, 5.8, 25.7], [2.0, 8.42, 25.32], [0.0, 8.55, 25.36], [2.28, 7.23, 26.63], [0.06, 7.12, 48.69], [1.99, 6.1, 48.06], [-2.13, 6.19, 48.08], [-0.2, 1.51, 48.8], [1.85, 4.22, 46.83], [0.01, 2.72, 46.88], [0.04, 8.64, 46.74], [-1.81, 4.23, 46.62], [0.08, 1.44, 44.94], [-1.99, 5.77, 44.88], [1.95, 5.75, 44.86], [-0.12, 7.14, 44.72], [-2.12, 4.3, 43.05], [-0.02, 8.61, 42.94], [-0.02, 2.93, 42.94], [2.08, 4.3, 42.83], [0.09, 7.14, 41.15], [1.97, 5.77, 41.04], [-2.0, 5.77, 41.04], [-0.13, 1.46, 40.93], [1.86, 4.3, 39.24], [-0.02, 2.92, 39.13], [-0.02, 8.62, 39.14], [-1.89, 4.3, 39.03], [0.09, 1.46, 37.34], [-2.0, 5.77, 37.23], [1.97, 5.77, 37.23], [-0.13, 7.14, 37.12], [-2.12, 4.3, 35.43], [-0.02, 8.61, 35.33], [-0.02, 2.93, 35.33], [2.08, 4.3, 35.22], [0.09, 7.14, 33.53], [1.97, 5.77, 33.43], [-2.0, 5.77, 33.42], [-0.13, 1.46, 33.32], [1.84, 4.3, 31.64], [-0.02, 2.94, 31.53], [-0.03, 8.63, 31.53], [-1.88, 4.29, 31.41], [0.13, 1.39, 29.81], [-2.0, 5.7, 29.56], [1.96, 5.84, 29.66], [-0.15, 7.13, 29.51], [-1.95, 4.32, 27.71], [0.11, 8.98, 28.25], [-0.0, 2.66, 27.71], [2.06, 4.26, 27.75]], "largest_force_eV_per_A": 0.01}, "notes_on_the_results": {"warnings": ["BaTiO₃'s bare levels, and so the dipole, are those of its partly filled plane, and may be far from a real surface's. So may the line-up, where the crystals hardly bond."]}, "run_times": ["structure search with the learned potential PET-MAD and D3 (118 atoms): 504 s on 16 vCPUs (AMD EPYC).", "r²SCAN+rVV10 potentials and edges of a bulk crystal in our DFT code, 2 runs (5 to 8 atoms): 5 to 17 s each on 16 vCPUs (AMD EPYC, Intel Xeon).", "HSE06 band edges of a bulk crystal in our DFT code, 2 runs (5 to 8 atoms): 9 to 19 s each on 16 vCPUs (AMD EPYC, Intel Xeon).", "r²SCAN+rVV10 relaxation of a slab in our DFT code, 3 runs (48 to 118 atoms): 96 to 919 s each on 16 vCPUs (Intel Xeon).", "r²SCAN+rVV10 single point of a slab in our DFT code, 3 runs (48 to 118 atoms): 34 to 181 s each on 16 vCPUs (AMD EPYC, Intel Xeon)."]}